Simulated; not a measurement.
{"material": "P-4m2 InGaP₂(100) [zincblende (110)] on Fm-3m Tl₂PtCl₆(110)", "family": "junctions of semiconductors and insulators", "design": {"substrate": "Tl2PtCl6", "film": "InGaP2", "fit": 1}, "method": "One abrupt interface between two stoichiometric slabs in vacuum, at 0 K, with the film strained to the substrate. Indices are on the axes of each space group's standard setting. Each crystal was relaxed beforehand in r²SCAN+rVV10 in VASP. The learned potential PET-MAD ranked its faces and endings, and with D3 chose the arrangement, and but for magnetic metals and some other magnets set the film's thinning and inner displacements and each slab's far face, which DFT holds as they are. r²SCAN+rVV10 in our DFT code (PAW, 480 eV, dipole correction) relaxed up to 6 Å on each side of the interface, and the same atoms of each slab alone, for up to three pairs of endings. The values are those of the pair with the highest work of separation less the cost of its two cuts, which is the potential's less what the bare slabs gain in DFT. Band edges are those of the unstrained bulk crystals in HSE06, plus any spin–orbit shift from r²SCAN in VASP, lined up by the atoms' potentials in each slab's middle, and followed to the interface along any field there.", "check_against_measurements": {"summary": "The valence offsets were compared with published measurements on 103 pairs, whatever face was measured, and the conduction offsets on 40, many of them derived from measured gaps. They were 0.91 and 0.93 eV off (root mean square). Half of the valence offsets were within 0.38 eV, but 19 missed by over 1 eV, and the worst by 3.9 eV. Sorted afterwards, those with a face that is said to be made neutral by a partly filled plane, or with a warning of a field, did no better than predicting no change, and those with a gap of over 6 eV were about 1.2 eV off. The work and the dipole are unchecked. About a fifth of the library was added after this comparison: most of its magnets, ordered alloys and semimetals, every crystal of over 24 atoms, and those with Pr, Nd or a noble gas.", "properties": {"valence offset": {"bar": "missed, with a mean error in a change of 0.92 eV, against a bar of 0.35 and 1.76 for predicting no change", "least_change_taken_as_resolved": "0.95 eV"}, "conduction offset": {"bar": "missed, with a mean error in a change of 0.70 eV, against a bar of 0.35 and 1.42 for predicting no change", "least_change_taken_as_resolved": "0.95 eV"}}}, "known_limit": "Our DFT code often warns that a k-mesh, which is shifted off Γ, lacks the crystal's symmetry. For 107 bulk crystals with that warning, the HSE06 gaps were within 0.1 eV of VASP's. Its effect on the slabs is untested.", "warnings": ["Under this face, InGaP₂'s ordered cell has planes with unlike shares of In and Ga, where a random alloy's are alike. So its bare levels and the values belong to this ordering and ending, and needn't be the alloy's.", "InGaP₂ is a small ordered cell, which stands for a crystal whose mixed atoms are usually disordered. Its gap and band edges may differ from a random one's by a few tenths of an eV.", "Nothing tests how far the two crystals would react in time, or whether this interface could be grown. Other faces, endings or oxygen contents can give very different values."], "caution": "Some of these results are doubtful; see the notes after them.", "substrate": {"formula": "Tl2PtCl6", "space_group": "Fm-3m", "lattice_lengths_A": [9.698, 9.698, 9.698], "face": "(110)", "cells_in_the_ending": 1, "outer_planes_before_relaxing": "Cl₂, Tl₂PtCl₂ at 1.6 Å (the cut goes through a plane of Cl₄, and leaves it partly filled, with Cl₂)", "on_the_relaxed_bare_face": "each element's outermost atom lies at a depth of 0.0 Å for Cl, 1.6 Å for Pt and 1.7 Å for Tl", "hse06_gap_eV": 2.56, "r2scan_rvv10_gap_without_spin_orbit_coupling_eV": 1.67, "spin_orbit_coupling_included": true, "bare_ionisation_energy_eV": 7.73, "bare_electron_affinity_eV": 5.17}, "film": {"formula": "InGaP2", "space_group": "P-4m2", "lattice_lengths_A": [3.985, 3.985, 5.709], "face": "(100)", "cells_in_the_ending": 1, "outer_planes_before_relaxing": "InP, GaP at 2.0 Å", "on_the_relaxed_bare_face": "each element's outermost atom lies at a depth of 0.0 Å for P, 0.5 Å for In and 2.1 Å for Ga", "note": "The lattice lengths are the unstrained crystal's, and the bare levels the strained film's.", "hse06_gap_eV": 1.78, "r2scan_rvv10_gap_without_spin_orbit_coupling_eV": 1.39, "spin_orbit_coupling_included": true, "bare_ionisation_energy_eV": 5.37, "bare_electron_affinity_eV": 3.59}, "fit": "3 cells of InGaP₂(100) on 1 of Tl₂PtCl₆(110), with [011] along [1-10], in 66.5 Å² and 126 atoms; the film is strained by −0.6% and −1.9% in the plane and +1.1% along its normal", "values": {"valence_offset_eV": 1.1, "conduction_offset_eV": 0.32, "work_of_separation_J_per_m2": 0.35, "shortest_distance_across_A": 2.09, "interface_dipole_eV": -1.27, "alignment": "staggered (type II), with the lower conduction edge in Tl₂PtCl₆ and the higher valence edge in InGaP₂"}, "standard_errors": {}, "definitions": {"valence_offset_eV": "The film's valence edge less the substrate's.", "conduction_offset_eV": "The film's conduction edge less the substrate's.", "work_of_separation_J_per_m2": "The energy to part the interface into two relaxed slabs, with the film still strained.", "shortest_distance_across_A": "The shortest distance between an atom of the substrate and one of the film.", "interface_dipole_eV": "How far joining raises the film's levels against the substrate's, from where a common vacuum level puts them."}, "search": ["the learned potential PET-MAD, with D3's dispersion, relaxed 32 placings of 2 pairs of endings, and has a work of separation of 0.35 J/m² for this one", "Tl₂PtCl₆ ends, before relaxing and in one cell of its face, in Cl₂, Tl₂PtCl₂ at 1.6 Å (the cut goes through a plane of Cl₄, and leaves it partly filled, with Cl₂)", "InGaP₂ ends, before relaxing and in one cell of its face, in InP, GaP at 2.0 Å", "InGaP₂'s indices are on its ordered cell's axes, and its (100) is the (110) face of its parent zincblende"], "other_endings": ["in the same DFT with InGaP₂ ending in GaP, InP at 2.0 Å, which ranks 0.09 J/m² behind: valence offset +0.58 eV, conduction offset −0.20 eV, dipole −1.43 eV and work of separation 0.26 J/m², with a bare ionisation energy of 5.73 eV for InGaP₂ and P–Cl nearest across (its joined cell's furthest atom, of Ga, moved 0.57 Å)"], "bonding": "shortest distance across 2.09 Å (P–Cl, the film's atom first); contacts within 1.17 times their covalent radii and 0.7 Å of both atoms' shortest: P–Cl 1.5 per nm² at 2.09 Å, In–Cl 3.0 per nm² at 2.52–2.71 Å", "structure": {"cell_A": [[6.857, 0.0, 0.0], [0.0, 9.698, 0.0], [0.0, 0.0, 60.48]], "symbols": "Cl Cl Tl Tl Pt Cl Cl Cl Cl Cl Cl Tl Tl Pt Cl Cl Cl Cl Cl Cl Tl Tl Pt Cl Cl Cl Cl Cl Cl Tl Tl Pt Cl Cl Cl Cl Cl Cl Tl Tl Pt Cl Cl Cl Cl Cl Cl Tl Tl Pt Cl Cl Cl Cl Ga P In P Ga P In P Ga P In P Ga P In P Ga P In P Ga P In P Ga P In P Ga P In P Ga P In P Ga P In P Ga P In P Ga P In P Ga P In P Ga P In P Ga P In P Ga P In P Ga P In P Ga P In P", "substrate_atoms": 54, "positions_from_the_learned_potential_A": [[1.77, 4.83, 7.6], [5.08, 4.84, 7.59], [0.0, 7.18, 9.28], [0.01, 2.53, 9.3], [3.43, 4.85, 9.22], [3.43, 2.51, 9.25], [3.42, 7.18, 9.23], [5.07, 4.85, 10.89], [1.78, 4.85, 10.89], [5.2, 9.7, 11.07], [1.65, 0.0, 11.07], [3.43, 2.43, 12.71], [3.43, 7.27, 12.7], [6.86, 9.7, 12.72], [0.0, 7.37, 12.72], [6.86, 2.33, 12.72], [1.65, 0.0, 14.37], [5.21, 0.0, 14.37], [1.78, 4.85, 14.51], [5.07, 4.85, 14.51], [0.0, 7.27, 16.15], [0.0, 2.42, 16.15], [3.43, 4.85, 16.15], [3.43, 2.52, 16.15], [3.43, 7.18, 16.15], [5.07, 4.85, 17.8], [1.78, 4.85, 17.8], [5.21, 0.0, 17.94], [1.65, 0.0, 17.94], [3.43, 2.42, 19.58], [3.43, 7.27, 19.58], [0.0, 0.0, 19.58], [0.0, 7.37, 19.58], [0.0, 2.33, 19.58], [1.65, 0.0, 21.23], [5.21, 0.0, 21.23], [1.78, 4.85, 21.36], [5.07, 4.85, 21.36], [6.82, 7.33, 22.88], [0.0, 2.36, 22.93], [3.43, 4.85, 23.01], [3.44, 2.53, 23.05], [3.41, 7.2, 22.96], [5.12, 4.87, 24.65], [1.79, 4.81, 24.69], [5.18, 0.37, 24.98], [1.77, 0.46, 25.48], [3.73, 2.56, 26.46], [3.44, 7.44, 25.99], [0.07, 9.65, 26.94], [0.17, 7.46, 26.22], [0.19, 2.18, 27.82], [1.53, 9.05, 29.03], [5.12, 8.93, 28.27], [1.07, 9.44, 52.18], [5.93, 8.43, 52.89], [4.81, 9.22, 50.72], [2.41, 8.49, 50.53], [1.35, 9.24, 48.54], [6.0, 8.38, 48.61], [4.8, 9.23, 46.57], [2.4, 8.5, 46.57], [1.36, 9.22, 44.55], [6.02, 8.35, 44.56], [4.8, 9.23, 42.54], [2.4, 8.5, 42.54], [1.36, 9.22, 40.52], [6.02, 8.35, 40.53], [4.8, 9.23, 38.51], [2.4, 8.5, 38.51], [1.36, 9.22, 36.49], [6.02, 8.35, 36.5], [4.83, 9.22, 34.48], [2.42, 8.51, 34.54], [1.38, 9.28, 32.59], [6.08, 8.34, 32.46], [4.86, 9.55, 30.67], [2.61, 8.41, 30.78], [3.35, 2.98, 52.18], [1.36, 1.96, 52.89], [0.24, 2.76, 50.72], [4.7, 2.03, 50.53], [3.64, 2.78, 48.54], [1.43, 1.91, 48.61], [0.23, 2.76, 46.57], [4.68, 2.04, 46.57], [3.65, 2.76, 44.55], [1.45, 1.89, 44.56], [0.23, 2.76, 42.54], [4.68, 2.04, 42.54], [3.65, 2.76, 40.52], [1.45, 1.89, 40.53], [0.23, 2.76, 38.51], [4.68, 2.04, 38.51], [3.65, 2.76, 36.49], [1.45, 1.89, 36.5], [0.22, 2.75, 34.44], [4.66, 2.02, 34.49], [3.63, 2.72, 32.47], [1.38, 1.93, 32.35], [6.79, 2.87, 30.43], [4.39, 2.23, 30.33], [5.64, 6.21, 52.18], [3.65, 5.19, 52.89], [2.52, 5.99, 50.72], [0.13, 5.26, 50.53], [5.92, 6.01, 48.54], [3.72, 5.14, 48.61], [2.51, 5.99, 46.57], [0.11, 5.27, 46.57], [5.93, 5.99, 44.55], [3.74, 5.12, 44.56], [2.51, 5.99, 42.54], [0.11, 5.27, 42.54], [5.93, 5.99, 40.52], [3.74, 5.12, 40.53], [2.51, 5.99, 38.51], [0.11, 5.27, 38.51], [5.93, 5.99, 36.49], [3.74, 5.12, 36.5], [2.5, 6.0, 34.51], [0.1, 5.26, 34.46], [5.99, 5.95, 32.37], [3.78, 5.08, 32.53], [2.2, 5.96, 30.86], [6.79, 5.38, 30.2]], "relaxed_positions_A": [[1.77, 4.83, 7.6], [5.08, 4.84, 7.59], [0.0, 7.18, 9.28], [0.01, 2.53, 9.3], [3.43, 4.85, 9.22], [3.43, 2.51, 9.25], [3.42, 7.18, 9.23], [5.07, 4.85, 10.89], [1.78, 4.85, 10.89], [5.2, 9.7, 11.07], [1.65, 0.0, 11.07], [3.43, 2.43, 12.71], [3.43, 7.27, 12.7], [6.86, 9.7, 12.72], [0.0, 7.37, 12.72], [6.86, 2.33, 12.72], [1.65, 0.0, 14.37], [5.21, 0.0, 14.37], [1.78, 4.85, 14.51], [5.07, 4.85, 14.51], [0.0, 7.27, 16.15], [0.0, 2.42, 16.15], [3.43, 4.85, 16.15], [3.43, 2.52, 16.15], [3.43, 7.18, 16.15], [5.07, 4.85, 17.8], [1.78, 4.85, 17.8], [5.21, 0.0, 17.94], [1.65, 0.0, 17.94], [3.43, 2.42, 19.58], [3.43, 7.27, 19.58], [0.0, 0.0, 19.58], [0.0, 7.37, 19.58], [0.0, 2.33, 19.58], [1.65, 0.0, 21.23], [5.21, 0.0, 21.23], [1.78, 4.85, 21.36], [5.07, 4.85, 21.36], [6.76, 7.39, 23.04], [-0.06, 2.32, 23.01], [3.42, 4.86, 23.01], [3.44, 2.55, 23.04], [3.4, 7.2, 22.94], [5.09, 4.89, 24.64], [1.79, 4.83, 24.67], [4.98, 0.13, 24.57], [1.67, 0.52, 25.4], [3.96, 2.27, 26.29], [3.44, 7.56, 25.95], [0.1, 9.69, 26.96], [0.17, 7.52, 26.23], [0.27, 2.2, 27.85], [1.59, 9.07, 29.23], [5.16, 8.98, 28.27], [1.11, 9.42, 52.24], [5.98, 8.41, 52.95], [4.85, 9.2, 50.78], [2.45, 8.48, 50.59], [1.39, 9.23, 48.6], [6.05, 8.36, 48.68], [4.84, 9.21, 46.63], [2.44, 8.48, 46.63], [1.4, 9.21, 44.61], [6.07, 8.33, 44.62], [4.84, 9.21, 42.6], [2.44, 8.48, 42.6], [1.4, 9.21, 40.59], [6.07, 8.33, 40.59], [4.84, 9.21, 38.58], [2.44, 8.48, 38.57], [1.4, 9.21, 36.56], [6.07, 8.33, 36.56], [4.88, 9.2, 34.53], [2.47, 8.48, 34.61], [1.42, 9.26, 32.67], [6.13, 8.32, 32.51], [4.9, 9.53, 30.71], [2.66, 8.36, 30.88], [3.4, 2.96, 52.24], [1.4, 1.94, 52.95], [0.28, 2.74, 50.78], [4.74, 2.01, 50.59], [3.68, 2.76, 48.6], [1.47, 1.89, 48.68], [0.27, 2.74, 46.63], [4.73, 2.02, 46.63], [3.69, 2.74, 44.61], [1.49, 1.87, 44.62], [0.27, 2.74, 42.6], [4.73, 2.02, 42.6], [3.69, 2.74, 40.59], [1.49, 1.87, 40.59], [0.27, 2.74, 38.58], [4.73, 2.02, 38.57], [3.69, 2.74, 36.56], [1.49, 1.87, 36.56], [0.26, 2.73, 34.5], [4.71, 2.0, 34.55], [3.68, 2.68, 32.52], [1.42, 1.91, 32.4], [6.82, 2.85, 30.46], [4.41, 2.21, 30.38], [5.68, 6.19, 52.24], [3.69, 5.18, 52.95], [2.57, 5.97, 50.78], [0.17, 5.24, 50.59], [5.96, 5.99, 48.6], [3.76, 5.13, 48.68], [2.55, 5.98, 46.63], [0.16, 5.25, 46.63], [5.98, 5.97, 44.61], [3.78, 5.1, 44.62], [2.55, 5.98, 42.6], [0.16, 5.25, 42.6], [5.98, 5.97, 40.59], [3.78, 5.1, 40.59], [2.55, 5.98, 38.58], [0.16, 5.25, 38.57], [5.98, 5.97, 36.56], [3.78, 5.1, 36.56], [2.55, 5.97, 34.56], [0.14, 5.25, 34.52], [6.05, 5.93, 32.42], [3.83, 5.05, 32.57], [2.24, 5.88, 30.89], [6.82, 5.37, 30.23]], "largest_force_eV_per_A": 0.051}, "notes_on_the_results": {"warnings": ["Tl₂PtCl₆'s bare levels, and so the dipole, are those of its partly filled plane, and may be far from a real surface's. So may the line-up, where the crystals hardly bond.", "The joined cell has rearranged, moving an atom of Cl in Tl₂PtCl₆ by 1.4 Å, and another search could end elsewhere."]}, "run_times": ["structure search with the learned potential PET-MAD and D3 (126 atoms): 467 s on 16 vCPUs (AMD EPYC).", "r²SCAN+rVV10 potentials and edges of a bulk crystal in our DFT code, 2 runs (4 to 9 atoms): 5 to 7 s each on 16 vCPUs (AMD EPYC).", "HSE06 band edges of a bulk crystal in our DFT code, 2 runs (4 to 9 atoms): 8 to 12 s each on 16 vCPUs (AMD EPYC).", "r²SCAN+rVV10 relaxation of a slab in our DFT code, 5 runs (54 to 126 atoms): 38 to 248 s each on 16 vCPUs (AMD EPYC).", "r²SCAN+rVV10 single point of a slab in our DFT code, 5 runs (54 to 126 atoms): 39 to 132 s each on 16 vCPUs (AMD EPYC)."]}